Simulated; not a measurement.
{"subject": "Segregation of W to the Σ11 (332)[1-10] symmetric tilt boundary of Cu (fcc)", "series": ["Guests at the Σ11 (332)[1-10] symmetric tilt boundary of Cu (fcc), in which the guest changes", "W at the grain boundaries of Cu (fcc), in which the boundary changes", "W at the Σ11 (332)[1-10] symmetric tilt boundary of fcc metals, in which the host changes"], "method": "Plane-wave PAW r²SCAN, at a cutoff of 450 eV, with no spin–orbit coupling, zero-point energy or entropy. The periodic cell has 248 sites and one guest for every 1.20 nm² of the boundary, 10.1 Å from its images. Its size is fixed, and its second boundary, whose atoms are held, is 12.1 Å away. The learned potential PET-MAD proposed forms at the boundary from 25 starts. r²SCAN relaxed 6 of those forms, mostly the likeliest to be lowest. The perfect crystal, in a cell of 108 sites, was searched likewise. The starts had the guest both on sites and in holes, and an atom that it replaces goes to the perfect crystal. A guest beside a vacancy wasn't tried, and a large one may lie lower there. Relaxations ran to 0.015 eV/Å, looser than the program's default, on 4 k-points with a Gaussian smearing of 0.25 eV. Each energy is a single point on 21 k-points, at a smearing of 0.15 eV, with a search for lower electronic states, extrapolated to no smearing. In those the program solves a few k-points and interpolates to the rest, which isn't its default, and the search's trials take a coarser mesh. The other cells' meshes are about as dense. The other methods are such single points on r²SCAN's lowest structures, scaled to their own volume of Cu: PBEsol (360 eV, lengths × 0.9964) and RPBE (360 eV, lengths × 1.0269). Neighbours are an element's atoms up to 1.25 times as far as its nearest. A segregation energy is a form's energy less that of the guest's lowest form in the perfect crystal, so a negative one means that the boundary binds it. Whether the guest would dissolve or precipitate isn't tested.", "known_errors": "In our tests on 14 cases in metals, twice the area moved the lowest segregation energy by 0.04 eV on average (6% of the mean size, and at most 0.20 eV), and the change in the work of separation by 0.05 eV on average (5% of the mean size, and at most 0.39 eV). Harder searches on other potentials found a form over 0.05 eV lower, in the bulk or at the boundary, in none of 40 random cases, and on the faces in 1 of 40.", "lab_check": "This sort missed its lab check, of segregation energies in metals. Differences between guests' enthalpies in one metal were off by 0.43 eV, or 139% of their measured size. The median of three of our higher-energy boundaries stood for a polycrystal. Ours is the lowest site's energy at 0 K, while a measurement is made hot, and averages over many sites.", "clean_boundary": {"method": "r²SCAN", "crystal": "fcc", "sigma": 11, "disorientation_deg": 50.48, "energy_J_m2": 0.771, "excess_volume_A": 0.24, "work_of_separation_J_m2": 2.65, "roomiest_hole_radius_A": 2.02, "roomiest_hole_radius_in_the_bulk_A": 1.79, "repeat_in_coincidence_cells": 1, "found_by": "A search of 1,352 trials on interatomic potentials, ranked by the learned PET-MAD, varied the grains' slide, the boundary's number of atoms and its repeat, at the crystal's composition. r²SCAN relaxed the lowest candidates, and this is the lowest of those that ended soundly, or the simplest that ties with it."}, "in_the_perfect_crystal": [{"form": "in place of Cu", "r²SCAN": {"site_without_the_guest": {"neighbours": "12 Cu at a mean 2.53 Å", "Voronoi_volume_A3": 11.4}, "guest_to_neighbours_A": {"Cu": [2.57, 2.57, 2.57, 2.57, 2.57, 2.57, 2.57, 2.57, 2.57, 2.57, 2.57, 2.57]}, "guest_Voronoi_volume_A3": 12.0, "largest_move_of_the_host_A": 0.04, "guest_Bader_charge_e": 0.57, "guest_Hirshfeld_moment_muB": 0.0}, "PBEsol": {"guest_Hirshfeld_moment_muB": 0.0}, "RPBE": {"guest_Hirshfeld_moment_muB": 0.0}}], "at_the_boundary": [{"form": "in place of Cu, 1.5 Å from the plane (the roomiest site)", "such_places_per_nm2": 6.67, "r²SCAN": {"site_without_the_guest": {"neighbours": "12 Cu at a mean 2.63 Å", "Voronoi_volume_A3": 12.9}, "guest_to_neighbours_A": {"Cu": [2.54, 2.54, 2.56, 2.56, 2.62, 2.62, 2.67, 2.67, 2.74, 2.74, 2.79, 2.9, 2.98]}, "guest_Voronoi_volume_A3": 13.3, "largest_move_of_the_host_A": 0.09, "guest_Bader_charge_e": 0.59, "guest_Hirshfeld_moment_muB": 0.0, "segregation_energy_eV": -0.21}, "PBEsol": {"guest_Hirshfeld_moment_muB": 0.0}, "RPBE": {"guest_Hirshfeld_moment_muB": 0.0}}, {"form": "in place of Cu, 3.3 Å from the plane", "such_places_per_nm2": 6.67, "r²SCAN": {"site_without_the_guest": {"neighbours": "12 Cu at a mean 2.54 Å", "Voronoi_volume_A3": 11.5}, "guest_to_neighbours_A": {"Cu": [2.55, 2.55, 2.56, 2.56, 2.56, 2.58, 2.58, 2.58, 2.59, 2.59, 2.62, 2.62]}, "guest_Voronoi_volume_A3": 12.1, "largest_move_of_the_host_A": 0.09, "guest_Bader_charge_e": 0.58, "guest_Hirshfeld_moment_muB": 0.0, "segregation_energy_eV": -0.15}}, {"form": "in place of Cu, 3.6 Å from the plane", "such_places_per_nm2": 6.67, "r²SCAN": {"site_without_the_guest": {"neighbours": "12 Cu at a mean 2.56 Å", "Voronoi_volume_A3": 11.9}, "guest_to_neighbours_A": {"Cu": [2.52, 2.54, 2.54, 2.56, 2.56, 2.63, 2.64, 2.64, 2.64, 2.67, 2.67, 2.71]}, "guest_Voronoi_volume_A3": 12.5, "largest_move_of_the_host_A": 0.1, "guest_Bader_charge_e": 0.58, "guest_Hirshfeld_moment_muB": 0.0, "segregation_energy_eV": -0.11}}, {"form": "in place of Cu, 0.7 Å from the plane", "such_places_per_nm2": 6.67, "r²SCAN": {"site_without_the_guest": {"neighbours": "12 Cu at a mean 2.55 Å", "Voronoi_volume_A3": 11.8}, "guest_to_neighbours_A": {"Cu": [2.55, 2.55, 2.56, 2.56, 2.57, 2.57, 2.59, 2.61, 2.62, 2.64, 2.64, 2.64]}, "guest_Voronoi_volume_A3": 12.4, "largest_move_of_the_host_A": 0.07, "guest_Bader_charge_e": 0.57, "guest_Hirshfeld_moment_muB": 0.0, "segregation_energy_eV": -0.11}}, {"form": "in place of Cu, 1.1 Å from the plane", "such_places_per_nm2": 6.67, "r²SCAN": {"site_without_the_guest": {"neighbours": "11 Cu at a mean 2.56 Å", "Voronoi_volume_A3": 12.4}, "guest_to_neighbours_A": {"Cu": [2.41, 2.55, 2.55, 2.57, 2.57, 2.62, 2.62, 2.66, 2.68, 2.68, 2.76]}, "guest_Voronoi_volume_A3": 13.3, "largest_move_of_the_host_A": 0.22, "guest_Bader_charge_e": 0.63, "guest_Hirshfeld_moment_muB": 0.0, "segregation_energy_eV": -0.06}}, {"form": "in place of Cu, 3.0 Å from the plane (the tightest site)", "such_places_per_nm2": 6.67, "r²SCAN": {"site_without_the_guest": {"neighbours": "12 Cu at a mean 2.53 Å", "Voronoi_volume_A3": 11.4}, "guest_to_neighbours_A": {"Cu": [2.55, 2.55, 2.56, 2.56, 2.56, 2.57, 2.57, 2.58, 2.58, 2.59, 2.59, 2.62]}, "guest_Voronoi_volume_A3": 12.0, "largest_move_of_the_host_A": 0.1, "guest_Bader_charge_e": 0.58, "guest_Hirshfeld_moment_muB": 0.0, "segregation_energy_eV": -0.06}}], "lowest_form": {"segregation_energy_eV": {"r²SCAN": -0.21, "PBEsol": -0.24, "RPBE": -0.09}, "agreement": "The methods agree on the sign. In r²SCAN, PBEsol and RPBE the boundary binds the guest. They span 0.15 eV, or 62% of the largest."}, "cohesion": {"method": "The cell is parted at the weakest cut that was found for the clean boundary (others may be as weak) by 13 Å of vacuum, with a dipole correction, and relaxed. The change in the work of separation is the guest's energy on the faces less that in its lowest form at the boundary (Rice and Wang's measure), so a positive one strengthens it and a negative one embrittles it. This is ideal brittle parting, with no plasticity, and it matters only as far as the guest gathers there. r²SCAN relaxed 4 of the potential's forms on the faces.", "lab_check": "This sort passed its lab check, of the sign of a guest's effect on cohesion in metals. Most of those measurements are loose, and the size of the change is unchecked.", "with_the_guest_in_its_lowest_form_on_or_just_under_either_face": {"form": "in place of Cu, 2.0 Å beneath the outermost plane of a face", "r²SCAN": {"site_without_the_guest": {"neighbours": "12 Cu at a mean 2.53 Å", "Voronoi_volume_A3": 11.4}, "guest_to_neighbours_A": {"Cu": [2.44, 2.55, 2.55, 2.57, 2.57, 2.58, 2.58, 2.61, 2.61, 2.63, 2.63, 2.63]}, "guest_Voronoi_volume_A3": 12.1, "largest_move_of_the_host_A": 0.19, "guest_Bader_charge_e": 0.62, "guest_Hirshfeld_moment_muB": 0.0, "change_in_work_function_eV": -0.07, "segregation_energy_eV": -0.06}, "PBEsol": {"guest_Hirshfeld_moment_muB": 0.0}, "RPBE": {"guest_Hirshfeld_moment_muB": 0.0}, "change_in_work_of_separation_eV_per_guest": {"r²SCAN": 0.15, "PBEsol": 0.19, "RPBE": 0.06}, "at_this_coverage": {"r²SCAN": {"J_m2": 0.02, "percent_of_the_clean_work": 0.8}}, "agreement": "The methods agree on the sign. In r²SCAN, PBEsol and RPBE it raises the work of separation of the boundary. They span 0.13 eV, or 68% of the largest."}, "with_the_guest_left_where_that_cut_finds_it": {"form": "in place of Cu, 1.3 Å beneath the outermost plane of a face, though open to the vacuum", "r²SCAN": {"site_without_the_guest": {"neighbours": "9 Cu at a mean 2.52 Å"}, "guest_to_neighbours_A": {"Cu": [2.54, 2.54, 2.55, 2.55, 2.55, 2.55, 2.55, 2.55, 2.59]}, "largest_move_of_the_host_A": 0.08, "guest_Bader_charge_e": 0.5, "guest_Hirshfeld_moment_muB": 0.9, "change_in_work_function_eV": 0.03, "segregation_energy_eV": 0.55}, "PBEsol": {"guest_Hirshfeld_moment_muB": 0.0}, "RPBE": {"guest_Hirshfeld_moment_muB": 0.77}, "change_in_work_of_separation_eV_per_guest": {"r²SCAN": 0.76, "PBEsol": 0.8, "RPBE": 0.76}, "at_this_coverage": {"r²SCAN": {"J_m2": 0.1, "percent_of_the_clean_work": 3.8}}, "agreement": "The methods agree on the sign. In r²SCAN, PBEsol and RPBE it raises the work of this parting, which isn't the easiest. They span 0.04 eV, or 5% of the largest."}}, "structure": {"about": "The lowest form at the boundary, relaxed in r²SCAN, in Å, from the guest outwards. The boundary is normal to z.", "cell": [[10.113, 0.0, 0.0], [5.057, 11.859, 0.0], [0.0, 0.0, 24.108]], "atoms": "W 0.00 0.00 0.00; Cu 1.30 -1.94 -0.99; Cu -1.30 -1.94 -0.99; Cu -2.55 0.10 -0.07; Cu 2.56 0.10 -0.05; Cu -1.28 0.86 2.12; Cu 1.28 0.86 2.12; Cu -1.27 2.34 0.03; Cu 1.27 2.34 0.03; Cu -1.26 1.17 -2.13; Cu 1.26 1.17 -2.13; Cu 0.00 -1.23 2.50; Cu 0.00 -0.88 -2.76; Cu 0.00 -2.86 0.82; Cu 0.00 3.01 2.03; Cu -2.52 -1.26 2.48; Cu 2.53 -1.26 2.48; Cu -2.53 -0.87 -2.78; Cu 2.54 -0.87 -2.78; Cu 0.00 3.40 -1.86; Cu 2.54 -2.93 0.83; Cu -2.54 -2.93 0.82; Cu 0.00 -4.12 -1.28; Cu 3.80 -1.88 -0.95; Cu -3.80 -1.88 -0.95; Cu -3.80 0.85 2.08; Cu 3.80 0.85 2.08; Cu -2.54 3.02 2.03; Cu 2.54 3.03 2.03; Cu -3.80 2.36 0.02; Cu 3.80 2.36 0.02; Cu -3.79 1.18 -2.15; Cu 3.79 1.18 -2.15; Cu 0.00 1.86 4.15; Cu -1.26 -3.04 -3.21; Cu 1.27 -3.04 -3.21; Cu -1.27 -0.29 4.43; Cu 1.27 -0.29 4.43; Cu -2.53 3.41 -1.87; Cu 2.53 3.41 -1.87; Cu 0.00 4.66 0.36; Cu 0.00 2.27 -4.09; Cu -1.26 -3.55 2.83; Cu 1.26 -3.55 2.83; Cu -1.26 0.17 -4.60; Cu 1.26 0.17 -4.60; Cu 2.54 -4.13 -1.28; Cu -2.54 -4.13 -1.28; Cu 5.06 0.10 -0.06; Cu -2.53 1.86 4.14; Cu 2.54 1.87 4.14; Cu -1.25 -5.08 0.78; Cu 1.26 -5.09 0.78; Cu -2.53 4.66 0.35; Cu -2.53 2.27 -4.09; Cu 2.53 2.27 -4.09; Cu 2.53 4.67 0.35; Cu 0.00 -2.49 4.72; Cu 0.00 -1.94 -5.12; Cu -1.26 4.07 3.79; Cu 1.27 4.07 3.79; Cu -5.05 -1.26 2.49; Cu -3.79 -3.03 -3.19; Cu -3.79 -0.29 4.41; Cu 3.79 -0.29 4.41; Cu -5.06 -0.86 -2.77; Cu 2.53 -2.49 4.71; Cu -2.53 -2.49 4.71; Cu -5.06 -2.93 0.83; Cu -3.79 -3.56 2.84; Cu -1.26 5.60 -1.56; Cu 1.26 5.60 -1.56; Cu -3.79 0.17 -4.61; Cu 3.79 0.17 -4.61; Cu -1.26 4.46 -3.78; Cu 1.26 4.46 -3.78; Cu -2.53 -1.94 -5.11; Cu 2.53 -1.94 -5.11; Cu 5.06 3.02 2.03; Cu 0.00 -5.22 -3.50; Cu 5.06 3.42 -1.87; Cu 0.00 0.75 6.36; Cu -3.79 -5.10 0.78; Cu 0.00 -5.80 2.91; Cu 0.00 1.21 -6.45; Cu -5.06 -4.11 -1.27; Cu 3.80 4.08 3.80; Cu -2.53 -5.21 -3.50; Cu 2.53 -5.21 -3.50; Cu 5.06 1.86 4.13; Cu -1.26 2.93 6.05; Cu 1.27 2.93 6.05; Cu -2.53 0.75 6.35; Cu 2.53 0.75 6.35; Cu 5.06 4.66 0.35; Cu 5.06 2.28 -4.09; Cu -1.26 -1.44 6.64; Cu 1.27 -1.44 6.64; Cu 1.26 -4.14 -5.43; Cu -1.26 -4.14 -5.43; Cu 3.79 5.61 -1.57; Cu -2.52 -5.80 2.92; Cu 2.53 -5.80 2.92; Cu 3.79 4.47 -3.79; Cu -1.26 -4.73 4.99; Cu 1.27 -4.72 5.00; Cu 1.26 3.36 -6.01; Cu -1.26 3.36 -6.01; Cu 2.53 1.21 -6.45; Cu -2.53 1.21 -6.45; Cu 1.27 -0.84 -7.05; Cu -1.26 -0.84 -7.05; Cu -5.06 -2.49 4.72; Cu -5.05 -1.94 -5.11; Cu 0.00 5.08 5.62; Cu -6.32 -3.03 -3.19; Cu -3.80 2.94 6.05; Cu 3.80 2.93 6.05; Cu -3.79 -1.44 6.63; Cu 3.79 -1.44 6.63; Cu -6.32 -3.56 2.84; Cu -3.79 -4.14 -5.42; Cu 0.00 -3.63 6.95; Cu -3.79 -4.73 5.00; Cu 3.79 3.36 -6.02; Cu 0.00 5.54 -5.71; Cu 0.00 -3.07 -7.34; Cu -2.53 5.08 5.62; Cu 2.53 5.08 5.62; Cu -3.79 -0.84 -7.05; Cu 3.80 -0.84 -7.05; Cu -5.05 -5.21 -3.50; Cu 5.06 0.75 6.34; Cu -6.32 -5.10 0.78; Cu -2.53 -3.63 6.94; Cu 2.53 -3.63 6.94; Cu -5.05 -5.81 2.92; Cu 5.06 1.21 -6.45; Cu 2.53 -3.07 -7.33; Cu -2.53 -3.07 -7.33; Cu -2.53 5.54 -5.71; Cu 2.53 5.54 -5.71; Cu 6.32 4.08 3.80; Cu -1.26 1.81 8.27; Cu 1.27 1.81 8.27; Cu 0.00 -0.37 8.56; Cu 6.32 5.61 -1.57; Cu 6.32 4.46 -3.79; Cu -1.26 2.23 -8.27; Cu 1.27 2.23 -8.27; Cu 0.00 4.01 7.97; Cu -2.53 -0.37 8.56; Cu 2.53 -0.37 8.56; Cu 0.00 4.44 -7.93; Cu 5.06 5.09 5.62; Cu 0.00 0.24 -9.13; Cu -2.53 4.01 7.97; Cu 2.53 4.01 7.97; Cu -3.79 1.81 8.27; Cu 3.79 1.81 8.27; Cu -6.32 -4.13 -5.42; Cu -1.26 -2.56 8.86; Cu 1.27 -2.56 8.86; Cu -5.05 -3.63 6.94; Cu -6.32 -4.73 5.00; Cu 6.32 3.36 -6.02; Cu -3.79 2.23 -8.27; Cu 3.79 2.23 -8.27; Cu -1.26 -5.28 -7.65; Cu 1.27 -5.28 -7.65; Cu -5.06 -3.07 -7.33; Cu 5.06 5.54 -5.71; Cu 2.53 4.44 -7.93; Cu -2.53 4.44 -7.93; Cu -2.53 0.24 -9.13; Cu 2.53 0.24 -9.13; Cu -1.26 -5.74 7.45; Cu 1.27 -5.74 7.46; Cu -1.26 -2.00 -9.21; Cu 1.27 -2.00 -9.21; Cu -5.06 -0.37 8.56; Cu -3.79 -2.55 8.86; Cu 3.79 -2.55 8.86; Cu -3.79 -5.27 -7.64; Cu -3.79 -5.74 7.46; Cu -3.79 -2.00 -9.21; Cu 3.79 -2.00 -9.21; Cu 5.06 4.01 7.97; Cu 5.06 4.44 -7.93; Cu 0.00 -4.71 9.30; Cu 5.06 0.24 -9.13; Cu 0.00 -4.30 -9.56; Cu 0.00 3.29 -10.03; Cu 0.00 2.87 10.19; Cu -1.26 0.66 10.50; Cu 1.27 0.66 10.50; Cu -2.53 -4.70 9.29; Cu 2.53 -4.70 9.29; Cu -2.53 -4.30 -9.56; Cu 2.53 -4.30 -9.56; Cu -2.53 3.29 -10.03; Cu 2.53 3.29 -10.03; Cu -2.53 2.87 10.19; Cu 2.53 2.87 10.19; Cu 0.00 -1.48 10.78; Cu -2.53 -1.48 10.78; Cu 2.53 -1.48 10.78; Cu -3.79 0.66 10.49; Cu 3.79 0.66 10.49; Cu -1.26 5.10 9.91; Cu 1.26 5.10 9.91; Cu -6.32 -5.27 -7.65; Cu -6.32 -5.74 7.46; Cu -1.26 -0.47 -11.27; Cu 1.27 -0.47 -11.27; Cu -1.26 5.46 -9.98; Cu 1.27 5.46 -9.98; Cu 0.00 -2.64 -11.22; Cu -5.06 -4.70 9.29; Cu -5.06 -4.30 -9.56; Cu 5.06 3.29 -10.03; Cu 5.06 2.87 10.18; Cu 3.79 5.10 9.91; Cu -1.26 -3.70 11.12; Cu 1.27 -3.70 11.12; Cu -2.53 -2.64 -11.22; Cu 2.53 -2.64 -11.22; Cu 0.00 1.63 -11.70; Cu -3.79 -0.47 -11.27; Cu 3.79 -0.47 -11.27; Cu 3.79 5.46 -9.98; Cu -5.05 -1.48 10.78; Cu -2.53 1.63 -11.70; Cu 2.53 1.63 -11.70; Cu -3.79 -3.70 11.12; Cu -5.06 -2.64 -11.22; Cu -1.26 3.93 -12.04; Cu 1.27 3.93 -12.04; Cu 6.32 5.10 9.91; Cu 5.06 1.63 -11.70; Cu 6.32 5.46 -9.98; Cu 3.79 3.93 -12.04; Cu 0.00 -5.69 11.98; Cu -6.32 -3.70 11.12; Cu -2.53 -5.69 11.98; Cu 2.53 -5.69 11.98; Cu 6.32 3.93 -12.04; Cu -5.06 -5.69 11.98"}, "run_times": ["relaxations with the learned potential PET-MAD, which propose the guest's sites, 3 runs (108 to 248 atoms): 102 to 385 s each on 16 vCPUs (AMD EPYC, Intel Xeon).", "r²SCAN relaxation, 4 runs (108 to 109 atoms): 95 to 440 s each on 8 vCPUs (AMD EPYC).", "r²SCAN single point, with a search for lower electronic states, in the DFT code (108 atoms): 354 s on 16 vCPUs (AMD EPYC).", "r²SCAN single point, with a search for lower electronic states, in the DFT code, 2 runs (108 to 248 atoms): 29 to 106 s each on one H200.", "PBEsol stresses of the perfect crystal, for its lattice, in the DFT code (1 atoms): 4 s on 16 vCPUs (AMD EPYC).", "PBEsol single point, with a search for lower electronic states, in the DFT code, 2 runs (108 atoms): 319 to 546 s each on 8 vCPUs (AMD EPYC, Intel Xeon).", "RPBE stresses of the perfect crystal, for its lattice, in the DFT code (1 atoms): 5 s on 16 vCPUs (AMD EPYC).", "RPBE single point, with a search for lower electronic states, in the DFT code, 2 runs (108 atoms): 466 to 915 s each on 8 vCPUs (AMD EPYC).", "r²SCAN relaxation, 2 runs (248 atoms): 231 to 509 s each on 16 vCPUs (AMD EPYC, AMD EPYC 9755).", "r²SCAN relaxation, 6 runs (248 atoms): 329 to 890 s each on 32 vCPUs (AMD EPYC, Intel Xeon Platinum 8488C).", "r²SCAN single point, with a search for lower electronic states, in the DFT code (248 atoms): 1,270 s on 32 vCPUs (Intel Xeon).", "r²SCAN single point, with a search for lower electronic states, in the DFT code, 9 runs (248 to 249 atoms): 59 to 130 s each on one H100.", "PBEsol single point, with a search for lower electronic states, in the DFT code, 3 runs (248 atoms): 49 to 74 s each on one H100.", "PBEsol single point, with a search for lower electronic states, in the DFT code, 2 runs (248 atoms): 46 to 56 s each on one H200.", "RPBE single point, with a search for lower electronic states, in the DFT code, 3 runs (248 atoms): 53 to 97 s each on one H100.", "RPBE single point, with a search for lower electronic states, in the DFT code, 2 runs (248 atoms): 44 to 61 s each on one H200.", "r²SCAN relaxation (248 atoms): 18 s on one H200.", "r²SCAN relaxation, 5 runs (248 to 249 atoms): 22 to 51 s each on one H100."]}